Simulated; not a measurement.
{"material": "P6₃/mmc WS₂(0001) on Fddd Ag₂SO₄(111)", "family": "junctions of semiconductors and insulators", "design": {"substrate": "Ag2SO4", "film": "WS2", "fit": 1}, "method": "One abrupt interface between two stoichiometric slabs in vacuum, at 0 K, with the film strained to the substrate. Indices are on the axes of each space group's standard setting. Each crystal was relaxed beforehand in r²SCAN+rVV10 in VASP. The learned potential PET-MAD ranked its faces and endings, and with D3 chose the arrangement, and but for magnetic metals and some other magnets set the film's thinning and inner displacements and each slab's far face, which DFT holds as they are. r²SCAN+rVV10 in our DFT code (PAW, 480 eV, dipole correction) relaxed up to 6 Å on each side of the interface, and the same atoms of each slab alone, for up to three pairs of endings. The values are those of the pair with the highest work of separation less the cost of its two cuts, which is the potential's less what the bare slabs gain in DFT. Band edges are those of the unstrained bulk crystals in HSE06, plus any spin–orbit shift from r²SCAN in VASP, lined up by the atoms' potentials in each slab's middle, and followed to the interface along any field there.", "check_against_measurements": {"summary": "The valence offsets were compared with published measurements on 103 pairs, whatever face was measured, and the conduction offsets on 40, many of them derived from measured gaps. They were 0.91 and 0.93 eV off (root mean square). Half of the valence offsets were within 0.38 eV, but 19 missed by over 1 eV, and the worst by 3.9 eV. Sorted afterwards, those with a face that is said to be made neutral by a partly filled plane, or with a warning of a field, did no better than predicting no change, and those with a gap of over 6 eV were about 1.2 eV off. The work and the dipole are unchecked. About a fifth of the library was added after this comparison: most of its magnets, ordered alloys and semimetals, every crystal of over 24 atoms, and those with Pr, Nd or a noble gas.", "properties": {"valence offset": {"bar": "missed, with a mean error in a change of 0.92 eV, against a bar of 0.35 and 1.76 for predicting no change", "least_change_taken_as_resolved": "0.95 eV"}, "conduction offset": {"bar": "missed, with a mean error in a change of 0.70 eV, against a bar of 0.35 and 1.42 for predicting no change", "least_change_taken_as_resolved": "0.95 eV"}}}, "known_limit": "Our DFT code often warns that a k-mesh, which is shifted off Γ, lacks the crystal's symmetry. For 107 bulk crystals with that warning, the HSE06 gaps were within 0.1 eV of VASP's. Its effect on the slabs is untested.", "warnings": ["Nothing tests how far the two crystals would react in time, or whether this interface could be grown. Other faces, endings or oxygen contents can give very different values."], "substrate": {"formula": "Ag2SO4", "space_group": "Fddd", "lattice_lengths_A": [5.774, 10.155, 12.617], "face": "(111)", "cells_in_the_ending": 1, "outer_planes_before_relaxing": "Ag, O₂ at 0.8 Å, AgO₂ at 1.3 Å, S at 1.5 Å", "on_the_relaxed_bare_face": "each element's outermost atom lies at a depth of 0.0 Å for O, 0.0 Å for Ag and 0.9 Å for S", "hse06_gap_eV": 3.16, "r2scan_rvv10_gap_without_spin_orbit_coupling_eV": 1.77, "spin_orbit_coupling_included": true, "bare_ionisation_energy_eV": 6.61, "bare_electron_affinity_eV": 3.45}, "film": {"formula": "WS2", "space_group": "P6_3/mmc", "lattice_lengths_A": [3.167, 3.167, 12.419], "face": "(0001)", "cells_in_the_ending": 1, "outer_planes_before_relaxing": "S, W at 1.6 Å", "on_the_relaxed_bare_face": "each element's outermost atom lies at a depth of 0.0 Å for S and 1.6 Å for W", "note": "The lattice lengths are the unstrained crystal's, and the bare levels the strained film's.", "hse06_gap_eV": 1.5, "r2scan_rvv10_gap_without_spin_orbit_coupling_eV": 1.11, "spin_orbit_coupling_included": true, "bare_ionisation_energy_eV": 5.48, "bare_electron_affinity_eV": 3.97}, "fit": "9 cells of WS₂(0001) on 2 of Ag₂SO₄(111), with [5-4-10] along [01-1], in 79.3 Å² and 220 atoms; the film is strained by +5.0% and −3.4% in the plane and +0.4% along its normal", "values": {"valence_offset_eV": 0.56, "conduction_offset_eV": -1.1, "work_of_separation_J_per_m2": 0.49, "shortest_distance_across_A": 2.57, "interface_dipole_eV": -0.57, "alignment": "straddling (type I), with the lower conduction edge in WS₂ and the higher valence edge in WS₂"}, "standard_errors": {}, "definitions": {"valence_offset_eV": "The film's valence edge less the substrate's.", "conduction_offset_eV": "The film's conduction edge less the substrate's.", "work_of_separation_J_per_m2": "The energy to part the interface into two relaxed slabs, with the film still strained.", "shortest_distance_across_A": "The shortest distance between an atom of the substrate and one of the film.", "interface_dipole_eV": "How far joining raises the film's levels against the substrate's, from where a common vacuum level puts them."}, "search": ["the learned potential PET-MAD, with D3's dispersion, relaxed 32 placings, and has a work of separation of 0.50 J/m² for this one", "Ag₂SO₄ ends, before relaxing and in one cell of its face, in Ag, O₂ at 0.8 Å, AgO₂ at 1.3 Å, S at 1.5 Å", "WS₂ ends, before relaxing and in one cell of its face, in S, W at 1.6 Å"], "other_endings": [], "bonding": "shortest distance across 2.57 Å (S–Ag, the film's atom first); contacts within 1.17 times their covalent radii and 0.7 Å of both atoms' shortest: S–Ag 5.0 per nm² at 2.57–2.87 Å", "structure": {"cell_A": [[-4.414, 6.789, 0.0], [-7.268, -6.789, 0.0], [0.0, 0.0, 56.0]], "symbols": "Ag O O Ag O O S S O O Ag O O Ag Ag O O Ag O O S S O O Ag O O Ag Ag O O Ag O O S S O O Ag O O Ag Ag O O Ag O O S S O O Ag O O Ag Ag O O Ag O O S S O O Ag O O Ag Ag O O Ag O O S S O O Ag O O Ag Ag O O Ag O O S S O O Ag O O Ag Ag O O Ag O O S S O O Ag O O Ag S W S S W S S W S S W S S W S S W S S W S S W S S W S S W S S W S S W S S W S S W S S W S S W S S W S S W S S W S S W S S W S S W S S W S S W S S W S S W S S W S S W S S W S S W S S W S S W S S W S S W S S W S S W S", "substrate_atoms": 112, "positions_from_the_learned_potential_A": [[-4.21, 2.11, 7.39], [-1.98, 2.68, 7.59], [-7.53, -5.82, 7.34], [-8.58, -1.94, 8.23], [-4.8, 4.24, 8.27], [-2.41, 0.43, 8.34], [-1.34, 1.47, 8.2], [-4.3, 4.61, 9.61], [-10.47, -1.19, 9.5], [-8.07, -4.97, 9.55], [-4.16, 1.05, 10.01], [-6.85, -1.62, 10.4], [-3.76, 3.4, 10.32], [-8.68, -2.92, 11.01], [-1.51, 0.47, 11.44], [-4.82, 1.08, 12.29], [-9.15, -0.83, 12.45], [-4.37, 3.37, 12.73], [-1.9, 2.42, 12.82], [-4.22, 5.73, 13.02], [-10.32, -0.15, 13.05], [-8.83, -4.01, 14.22], [-7.66, -3.1, 14.26], [-4.14, 0.22, 14.45], [-7.51, -0.74, 14.54], [-2.73, 3.47, 14.82], [-1.22, 1.56, 14.98], [-4.59, 2.19, 15.71], [-10.15, -1.41, 16.23], [-7.67, -0.78, 16.96], [-4.74, 4.1, 17.12], [-1.39, 1.52, 17.4], [-4.75, 0.56, 17.49], [-8.51, -2.91, 17.68], [-7.33, -2.0, 17.72], [-4.41, 0.93, 18.88], [-3.24, 1.84, 18.92], [-7.0, -1.64, 19.12], [-3.09, 4.19, 19.21], [-7.01, -5.18, 19.49], [-9.92, -0.3, 19.64], [-1.61, 0.38, 20.35], [-6.88, -3.29, 20.99], [-2.91, 4.27, 21.69], [-1.54, 2.26, 21.8], [-9.74, -0.14, 22.01], [-6.98, -1.2, 22.05], [-3.89, 2.19, 22.46], [-2.64, 3.02, 22.46], [-6.87, -0.84, 23.49], [-5.71, 0.09, 23.69], [-2.22, 3.33, 23.84], [-7.19, -4.35, 24.11], [-8.11, -0.14, 23.91], [-6.62, -2.06, 24.29], [-9.89, -1.37, 24.81], [-5.64, -4.68, 7.39], [-7.83, 2.68, 7.59], [-6.1, 0.97, 7.34], [-2.74, -1.94, 8.23], [-6.23, -2.55, 8.27], [-8.25, 0.43, 8.34], [-7.18, 1.47, 8.2], [-5.73, -2.18, 9.61], [-4.63, -1.19, 9.5], [-6.65, 1.82, 9.55], [-10.0, 1.05, 10.01], [-5.43, 5.17, 10.4], [-5.19, -3.39, 10.32], [-7.25, 3.87, 11.01], [-7.35, 0.47, 11.44], [-6.24, -5.71, 12.29], [-3.31, -0.83, 12.45], [-5.8, -3.41, 12.73], [-7.74, 2.42, 12.82], [-5.65, -1.06, 13.02], [-4.48, -0.15, 13.05], [-7.4, 2.78, 14.22], [-6.23, 3.69, 14.26], [-9.98, 0.22, 14.45], [-1.67, -0.74, 14.54], [-4.16, -3.32, 14.82], [-7.06, 1.56, 14.98], [-6.01, -4.6, 15.71], [-4.31, -1.41, 16.23], [-1.83, -0.78, 16.96], [-6.16, -2.69, 17.12], [-7.23, 1.52, 17.4], [-10.59, 0.56, 17.49], [-7.08, 3.88, 17.68], [-5.91, 4.79, 17.72], [-10.26, 0.93, 18.88], [-9.08, 1.84, 18.92], [-5.57, 5.15, 19.12], [-4.52, -2.59, 19.21], [-5.59, 1.61, 19.49], [-4.08, -0.3, 19.65], [-7.43, 0.37, 20.35], [-5.46, 3.54, 20.99], [-4.2, -2.52, 21.66], [-7.3, 2.23, 21.81], [-3.91, -0.16, 22.07], [-1.34, -1.15, 22.13], [-5.24, -4.55, 22.43], [-8.39, 3.02, 22.43], [-1.03, -0.8, 23.54], [-7.13, -6.64, 23.58], [-7.98, 3.34, 23.83], [-5.71, 2.42, 24.23], [-2.19, -0.13, 24.16], [-5.04, 4.76, 24.27], [-4.04, -1.44, 24.78], [-4.95, 5.53, 48.66], [-7.2, -6.3, 47.11], [-4.95, 5.54, 45.55], [-7.16, -6.31, 42.49], [-4.91, 5.52, 40.93], [-7.16, -6.31, 39.38], [-4.91, 5.51, 36.26], [-7.16, -6.32, 34.7], [-4.91, 5.51, 33.15], [-7.1, -6.35, 30.08], [-4.84, 5.48, 28.53], [-7.1, -6.35, 26.97], [-7.37, 3.27, 48.66], [-2.36, -1.77, 47.11], [-7.38, 3.27, 45.55], [-2.31, -1.79, 42.49], [-7.33, 3.25, 40.93], [-2.31, -1.79, 39.38], [-7.33, 3.25, 36.26], [-2.31, -1.79, 34.7], [-7.33, 3.25, 33.15], [-2.25, -1.83, 30.08], [-7.28, 3.21, 28.52], [-2.26, -1.82, 26.98], [-3.62, -0.5, 48.66], [-3.02, 1.25, 47.11], [-3.63, -0.5, 45.55], [-2.98, 1.23, 42.49], [-3.58, -0.52, 40.93], [-2.98, 1.23, 39.38], [-3.58, -0.52, 36.26], [-2.98, 1.23, 34.7], [-3.58, -0.52, 33.15], [-2.92, 1.19, 30.09], [-3.51, -0.55, 28.54], [-2.92, 1.19, 26.97], [-4.29, 2.51, 48.66], [-3.68, 4.26, 47.11], [-4.29, 2.52, 45.55], [-3.64, 4.25, 42.49], [-4.25, 2.5, 40.93], [-3.64, 4.25, 39.38], [-4.25, 2.5, 36.26], [-3.64, 4.24, 34.7], [-4.25, 2.5, 33.15], [-3.58, 4.21, 30.08], [-4.18, 2.46, 28.53], [-3.57, 4.22, 26.98], [-9.8, 1.01, 48.66], [-4.78, -4.03, 47.11], [-9.8, 1.01, 45.55], [-4.74, -4.05, 42.49], [-9.75, 0.99, 40.93], [-4.74, -4.05, 39.38], [-9.76, 0.99, 36.26], [-4.74, -4.05, 34.7], [-9.76, 0.99, 33.15], [-4.67, -4.09, 30.08], [-9.69, 0.95, 28.53], [-4.68, -4.09, 26.96], [-6.05, -2.77, 48.66], [-5.44, -1.02, 47.11], [-6.05, -2.76, 45.55], [-5.4, -1.03, 42.49], [-6.0, -2.78, 40.93], [-5.4, -1.03, 39.38], [-6.01, -2.79, 36.26], [-5.4, -1.04, 34.7], [-6.01, -2.79, 33.15], [-5.34, -1.07, 30.08], [-5.94, -2.83, 28.52], [-5.33, -1.07, 26.98], [-6.71, 0.25, 48.66], [-6.11, 2.0, 47.11], [-6.71, 0.25, 45.55], [-6.06, 1.98, 42.49], [-6.67, 0.24, 40.93], [-6.06, 1.99, 39.38], [-6.67, 0.23, 36.26], [-6.06, 1.98, 34.7], [-6.67, 0.23, 33.15], [-6.0, 1.95, 30.07], [-6.61, 0.21, 28.52], [-6.0, 1.96, 26.93], [-1.2, 1.76, 48.66], [-7.87, -3.28, 47.11], [-1.2, 1.76, 45.55], [-7.82, -3.3, 42.49], [-1.16, 1.75, 40.93], [-7.82, -3.3, 39.38], [-1.16, 1.74, 36.26], [-7.82, -3.3, 34.7], [-1.16, 1.74, 33.15], [-7.75, -3.34, 30.09], [-8.37, -5.09, 28.53], [-7.76, -3.34, 26.97], [-9.13, -2.01, 48.66], [-8.53, -0.26, 47.11], [-9.14, -2.01, 45.55], [-8.49, -0.28, 42.49], [-9.09, -2.03, 40.93], [-8.49, -0.28, 39.38], [-9.09, -2.03, 36.26], [-8.49, -0.28, 34.7], [-9.09, -2.03, 33.15], [-8.42, -0.31, 30.08], [-9.02, -2.07, 28.54], [-8.44, -0.33, 26.98]], "relaxed_positions_A": [[-4.21, 2.11, 7.39], [-1.98, 2.68, 7.59], [-7.53, -5.82, 7.34], [-8.58, -1.94, 8.23], [-4.8, 4.24, 8.27], [-2.41, 0.43, 8.34], [-1.34, 1.47, 8.2], [-4.3, 4.61, 9.61], [-10.47, -1.19, 9.5], [-8.07, -4.97, 9.55], [-4.16, 1.05, 10.01], [-6.85, -1.62, 10.4], [-3.76, 3.4, 10.32], [-8.68, -2.92, 11.01], [-1.51, 0.47, 11.44], [-4.82, 1.08, 12.29], [-9.15, -0.83, 12.45], [-4.37, 3.37, 12.73], [-1.9, 2.42, 12.82], [-4.22, 5.73, 13.02], [-10.32, -0.15, 13.05], [-8.83, -4.01, 14.22], [-7.66, -3.1, 14.26], [-4.14, 0.22, 14.45], [-7.51, -0.74, 14.54], [-2.73, 3.47, 14.82], [-1.22, 1.56, 14.98], [-4.59, 2.19, 15.71], [-10.15, -1.41, 16.23], [-7.67, -0.78, 16.96], [-4.74, 4.1, 17.12], [-1.39, 1.52, 17.4], [-4.75, 0.56, 17.49], [-8.51, -2.91, 17.68], [-7.33, -2.0, 17.72], [-4.41, 0.93, 18.88], [-3.24, 1.84, 18.92], [-7.0, -1.64, 19.12], [-3.09, 4.19, 19.21], [-7.01, -5.18, 19.49], [-9.92, -0.31, 19.65], [-1.61, 0.36, 20.33], [-6.91, -3.28, 20.95], [-2.92, 4.25, 21.71], [-1.56, 2.23, 21.79], [-9.77, -0.15, 21.98], [-6.96, -1.21, 22.07], [-3.91, 2.17, 22.44], [-2.65, 2.99, 22.45], [-6.91, -0.83, 23.5], [-5.74, 0.1, 23.73], [-2.25, 3.27, 23.85], [-7.19, -4.33, 24.0], [-8.15, -0.11, 23.88], [-6.7, -2.04, 24.33], [-9.9, -1.39, 24.74], [-5.64, -4.68, 7.39], [-7.83, 2.68, 7.59], [-6.1, 0.97, 7.34], [-2.74, -1.94, 8.23], [-6.23, -2.55, 8.27], [-8.25, 0.43, 8.34], [-7.18, 1.47, 8.2], [-5.73, -2.18, 9.61], [-4.63, -1.19, 9.5], [-6.65, 1.82, 9.55], [-10.0, 1.05, 10.01], [-5.43, 5.17, 10.4], [-5.19, -3.39, 10.32], [-7.25, 3.87, 11.01], [-7.35, 0.47, 11.44], [-6.24, -5.71, 12.29], [-3.31, -0.83, 12.45], [-5.8, -3.41, 12.73], [-7.74, 2.42, 12.82], [-5.65, -1.06, 13.02], [-4.48, -0.15, 13.05], [-7.4, 2.78, 14.22], [-6.23, 3.69, 14.26], [-9.98, 0.22, 14.45], [-1.67, -0.74, 14.54], [-4.16, -3.32, 14.82], [-7.06, 1.56, 14.98], [-6.01, -4.6, 15.71], [-4.31, -1.41, 16.23], [-1.83, -0.78, 16.96], [-6.16, -2.69, 17.12], [-7.23, 1.52, 17.4], [-10.59, 0.56, 17.49], [-7.08, 3.88, 17.68], [-5.91, 4.79, 17.72], [-10.26, 0.93, 18.88], [-9.08, 1.84, 18.92], [-5.57, 5.15, 19.12], [-4.52, -2.59, 19.21], [-5.59, 1.61, 19.49], [-4.08, -0.3, 19.65], [-7.43, 0.36, 20.33], [-5.46, 3.54, 20.95], [-4.21, -2.52, 21.67], [-7.32, 2.22, 21.8], [-3.93, -0.17, 22.05], [-1.36, -1.18, 22.14], [-5.27, -4.56, 22.4], [-8.41, 3.01, 22.42], [-1.05, -0.82, 23.54], [-7.16, -6.65, 23.59], [-8.02, 3.31, 23.83], [-5.73, 2.45, 24.13], [-2.22, -0.16, 24.16], [-5.05, 4.75, 24.29], [-4.08, -1.45, 24.72], [-4.92, 5.52, 48.69], [-7.17, -6.31, 47.13], [-4.92, 5.52, 45.58], [-7.13, -6.33, 42.51], [-4.88, 5.51, 40.96], [-7.13, -6.32, 39.4], [-4.88, 5.5, 36.28], [-7.13, -6.33, 34.73], [-4.88, 5.5, 33.17], [-7.07, -6.37, 30.06], [-4.82, 5.46, 28.5], [-7.07, -6.37, 26.95], [-7.34, 3.26, 48.69], [-2.33, -1.78, 47.13], [-7.34, 3.26, 45.58], [-2.28, -1.8, 42.51], [-7.3, 3.24, 40.96], [-2.28, -1.8, 39.4], [-7.3, 3.24, 36.28], [-2.28, -1.8, 34.73], [-7.3, 3.24, 33.17], [-2.22, -1.85, 30.06], [-7.25, 3.2, 28.49], [-2.23, -1.83, 26.96], [-3.59, -0.52, 48.69], [-2.99, 1.23, 47.13], [-3.59, -0.51, 45.58], [-2.95, 1.22, 42.51], [-3.55, -0.53, 40.96], [-2.94, 1.22, 39.4], [-3.55, -0.53, 36.28], [-2.95, 1.21, 34.73], [-3.55, -0.53, 33.17], [-2.89, 1.19, 30.07], [-3.49, -0.56, 28.52], [-2.89, 1.18, 26.95], [-4.25, 2.5, 48.69], [-3.65, 4.25, 47.13], [-4.26, 2.51, 45.58], [-3.61, 4.24, 42.51], [-4.21, 2.49, 40.96], [-3.61, 4.24, 39.4], [-4.21, 2.48, 36.28], [-3.61, 4.23, 34.73], [-4.21, 2.48, 33.17], [-3.55, 4.19, 30.06], [-4.16, 2.45, 28.5], [-3.54, 4.2, 26.96], [-9.76, 0.99, 48.69], [-4.75, -4.05, 47.13], [-9.77, 1.0, 45.58], [-4.7, -4.06, 42.51], [-9.72, 0.98, 40.96], [-4.7, -4.06, 39.4], [-9.72, 0.97, 36.28], [-4.7, -4.07, 34.73], [-9.72, 0.97, 33.17], [-4.65, -4.1, 30.05], [-9.67, 0.94, 28.5], [-4.66, -4.11, 26.93], [-6.01, -2.78, 48.69], [-5.41, -1.03, 47.13], [-6.02, -2.78, 45.58], [-5.37, -1.04, 42.51], [-5.97, -2.79, 40.96], [-5.37, -1.04, 39.4], [-5.97, -2.8, 36.28], [-5.37, -1.05, 34.73], [-5.97, -2.8, 33.17], [-5.32, -1.08, 30.05], [-5.92, -2.84, 28.5], [-5.29, -1.09, 26.96], [-6.68, 0.24, 48.69], [-6.08, 1.99, 47.13], [-6.68, 0.24, 45.58], [-6.03, 1.97, 42.51], [-6.64, 0.23, 40.96], [-6.03, 1.97, 39.4], [-6.64, 0.22, 36.28], [-6.03, 1.97, 34.73], [-6.64, 0.22, 33.17], [-5.98, 1.93, 30.04], [-6.58, 0.19, 28.48], [-5.97, 1.94, 26.92], [-1.17, 1.75, 48.69], [-7.83, -3.29, 47.13], [-1.17, 1.75, 45.58], [-7.79, -3.31, 42.51], [-1.13, 1.73, 40.96], [-7.79, -3.31, 39.4], [-1.13, 1.73, 36.28], [-7.79, -3.31, 34.73], [-1.13, 1.73, 33.17], [-7.73, -3.36, 30.06], [-8.35, -5.1, 28.51], [-7.74, -3.36, 26.95], [-9.1, -2.02, 48.69], [-8.5, -0.28, 47.13], [-9.1, -2.02, 45.58], [-8.45, -0.29, 42.51], [-9.06, -2.04, 40.96], [-8.45, -0.29, 39.4], [-9.06, -2.04, 36.28], [-8.45, -0.3, 34.73], [-9.06, -2.04, 33.17], [-8.39, -0.33, 30.05], [-9.0, -2.08, 28.52], [-8.41, -0.34, 26.95]], "largest_force_eV_per_A": 0.066}, "run_times": ["structure search with the learned potential PET-MAD and D3 (220 atoms): 679 s on 16 vCPUs (AMD EPYC).", "r²SCAN+rVV10 potentials and edges of a bulk crystal in our DFT code, 2 runs (6 to 14 atoms): 7 s each on 16 vCPUs (AMD EPYC).", "HSE06 band edges of a bulk crystal in our DFT code, 2 runs (6 to 14 atoms): 10 to 24 s each on 16 vCPUs (AMD EPYC).", "r²SCAN+rVV10 relaxation of a slab in our DFT code, 3 runs (108 to 220 atoms): 78 to 811 s each on 16 vCPUs (AMD EPYC).", "r²SCAN+rVV10 single point of a slab in our DFT code, 3 runs (108 to 220 atoms): 55 to 241 s each on 16 vCPUs (AMD EPYC)."]}